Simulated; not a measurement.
{"reaction": "MoHCp(CO)3 + SiH2Cl2 → MoCpCl(CO)3 + SiH3Cl", "what": "Exchange of ligands in the gas: H on Mo changes places with Cl on the Si of SiH2Cl2.", "abbreviations": {"Cp": "cyclopentadienyl, C5H5"}, "about": "One reaction of two uncharged molecules in the gas. The first is a precursor for atomic layer or chemical vapour deposition, a fragment of one or the product of its earlier exchanges, and the other a co-reactant, etchant, by-product or radical that it may meet. Such reactions run where doses overlap, and are only analogues of those on a surface. The reaction was listed by rule, so the same pair may react faster in another way, and its molecules may never have been made. Each is taken as a monomer, though some, such as BH3 and many of Al's, dimerise. Formulas show which atoms are joined, and no multiple bonds.", "method": {"program": "PySCF 2.15.1, in Gaussian basis sets with density fitting. Elements beyond Kr have scalar-relativistic core potentials, and lighter ones no relativity.", "search": "The learned potential OrbMol-v2 searched each molecule's shapes, conformers and spins. It sought the path from random guesses with the bonds half made, and by drawing the free molecules together, and followed each saddle down on both sides. Isomers of one complex are taken to interconvert freely.", "structures": "The lowest few forms of each molecule and the lowest path's saddles were relaxed in ωB97X-D3(BJ), in def2-TZVP with def2-SVP on C and H. So were that path's intermediates, and the reactants' complex and the deepest one where the potential binds them by over 34 kJ/mol, in one whole spin. That functional also gave the harmonic vibrations (by finite differences), the dipoles, the Mayer bond orders and the Hirshfeld charges, whose free atoms are spherical, spin-restricted Hartree–Fock ones.", "energies": "Single points on those structures in def2-TZVPD, with no counterpoise correction. ωB97M-V is the main method, and each molecule has the spin that is lowest in it. Open shells are unrestricted, and so is a singlet saddle, pair's complex or molecule with a partly filled d shell, where ωB97X-D3(BJ) finds that lower. Those states were tested for stability only in that functional, from which the others start. The d⁰ molecules of Cr, Ru and Os were tested too, unless a doubt says otherwise, but are taken as open shells only where all four functionals prefer that by 8 kJ/mol or more, since exact exchange favours it. Other singlet molecules are restricted and untested. r²SCAN has no exact exchange, and usually puts barriers too low. Spin–orbit coupling is left out, but for the levels of free O, OH and halogen atoms, which are from separate first-order PBE0 runs in our DFT code.", "thermal_terms": "Ideal gases at 1 bar, of rigid rotors with unscaled harmonic vibrations, each in one conformer. The entropy of modes under about 100 cm⁻¹ is damped by Grimme's formula. All the methods share these terms.", "rates": "Transition-state theory from the free reactants over each saddle, with Eckart's tunnelling. That is in series with their meeting, as hard spheres 5 Å across, and with the products' parting, by detailed balance with such a meeting (or for a single product, with its falling apart at kT/h). They're forward rates, in the limit of high pressure, with any complex in a steady state. An error of 10 kJ/mol changes one eightfold at 300 °C. The shared entropies' error can be tenfold too, and isn't in the spread."}, "known_errors": ["Against measurements on small molecules, ωB97M-V missed three of our five marks. Its reaction enthalpies are off by 7 kJ/mol on average (8%) in 27 cases with no transition metal, which passed, and by 20 (24%) in 14 with one, which missed. Its 16 rates of abstraction are off threefold on average, which passed. Its 12 other rates are off twentyfold, and their changes between like cases by 106%, which missed. The worst are its only two of transition metals: Ti(NMe2)4 with NH3 is ten million times too slow, for no known reason, and Fe(CO)4 with H2, which changes spin, 20,000 times too fast. Its 20 activation energies are off by 7 kJ/mol (42%), which missed. In that order CCSD(T), which lacks that Ti case, is off by 6%, 16%, elevenfold, eightfold and 21%. Four more cases have no calculated rate. Nearly all the rates are of silanes and germanes, and none is of Mo, W, Ru, Rh or Ir, nor of an exchange between centres, a silylation, an addition to an oxo or a transfer of O.", "In 47 random cases with a rate, most of them small, a separate search from other random starts gave one over ten times higher in 1 (2%), by 300,000 times, and over ten times lower in 2.", "DFT refines only the potential's lowest saddle for a stage, unless that fails. "], "molecules": {"MoHCp(CO)3": {"spin": "singlet", "reacting_bonds": ["Mo–H 1.70 Å, order 0.72"], "charges_e": ["Mo +0.30"], "dipole_D": 3.69, "symmetry_number": 1}, "SiH2Cl2": {"spin": "singlet", "reacting_bonds": ["Si–Cl 2.04 Å, order 1.18"], "charges_e": ["Si +0.35"], "dipole_D": 1.23, "symmetry_number": 2}, "MoCpCl(CO)3": {"spin": "singlet", "reacting_bonds": ["Mo–Cl 2.48 Å, order 0.94"], "charges_e": ["Mo +0.35"], "dipole_D": 5.16, "symmetry_number": 1}, "SiH3Cl": {"spin": "singlet", "reacting_bonds": ["Si–H 1.48 Å, order 0.95"], "charges_e": ["Si +0.34"], "dipole_D": 1.34, "symmetry_number": 3}}, "reaction_enthalpy_at_298_K_kJ_mol": {"ωB97M-V": 54.8, "PW6B95-D3(BJ)": 54.0, "PBE0-D3(BJ)": 64.1, "r²SCAN-D4": 63.3, "range": "10.1 kJ/mol, 17% of their mean size", "signs": "agree"}, "of_which_zero_point_kJ_mol": -0.5, "reaction_entropy_at_298_K_J_mol_K": -6.2, "ωB97M-V_reaction_free_energy_at_1_bar_kJ_mol": {"100 °C": 57.3, "200 °C": 58.1, "300 °C": 58.9, "400 °C": 59.7}, "paths": [{"whole_spin": "singlet", "tries": 160, "path": "The lowest found. A lower one may exist.", "stages": [{"saddle_between": "the reactants' complex and the products' complex, by descents on the potential, whose saddle is like this one", "imaginary_mode_cm-1": "168i", "enthalpy_over_the_free_reactants_at_298_K_kJ_mol": {"ωB97M-V": 149.6, "PW6B95-D3(BJ)": 140.9, "PBE0-D3(BJ)": 152.9, "r²SCAN-D4": 157.1, "range": "16.2 kJ/mol, 11% of their mean size", "signs": "agree"}, "of_which_zero_point_kJ_mol": 4.7, "entropy_at_298_K_J_mol_K": -178.1, "parting": ["Mo–H 2.14 Å, order 0.22", "Si–Cl 2.41 Å, order 0.56"], "forming": ["Mo–Cl 3.06 Å, order 0.36", "Si–H 1.51 Å, order 0.71"], "other_bonds_between_the_two": ["Mo–Si 3.25 Å, order 0.16"], "charge_on_the_first_reactants_atoms_e": 0.42, "structure_Å": "Mo 0.00 0.00 0.00; C 0.62 0.06 2.15; H 1.02 -0.83 2.64; C 1.37 1.11 1.54; H 2.46 1.17 1.45; C 0.46 2.12 1.14; H 0.74 3.04 0.63; C -0.86 1.68 1.43; H -1.77 2.24 1.23; C -0.77 0.41 2.07; H -1.60 -0.16 2.49; C 1.53 -1.18 -0.66; O 2.40 -1.86 -0.92; C -1.76 -0.09 -1.05; O -2.78 -0.11 -1.55; C -0.63 -1.83 0.31; O -1.00 -2.90 0.53; H 0.50 1.71 -1.18; Cl 0.32 -0.10 -3.04; Si 1.58 1.78 -2.22; H 1.26 2.50 -3.45; H 2.73 0.86 -2.15; Cl 2.55 3.43 -1.18"}]}], "rates": {"°C": [100, 200, 300, 400], "log10_rate_constant_cm3_per_molecule_and_s": {"ωB97M-V": [-36.7, -32.1, -29.1, -27.0], "PW6B95-D3(BJ)": [-35.5, -31.2, -28.4, -26.3], "PBE0-D3(BJ)": [-37.2, -32.5, -29.4, -27.3], "r²SCAN-D4": [-37.8, -33.0, -29.8, -27.6], "range": [2.3, 1.8, 1.4, 1.3]}, "ωB97M-V_log10_chance_per_collision": [-27.1, -22.6, -19.7, -17.6], "ωB97M-V_limited_at_300_°C_by": "a saddle", "ωB97M-V_tunnelling_factor_at_the_highest_saddle": [1.0, 1.0, 1.0, 1.0]}, "doubts": ["Some of these results are doubtful; see the notes after them."], "notes_on_the_results": {"doubts": ["On the potential the singlet saddle's descent towards the reactants stops in a strained form, about 79 kJ/mol over them. The way between the two wasn't sought, so the barrier may be higher."]}, "run_times": ["search over shapes, conformers and spins, with the learned potential OrbMol-v2, 4 runs (5 to 18 atoms): 12 to 160 s each on 4 vCPUs (AMD EPYC, Intel Xeon).", "ωB97X-D3(BJ) relaxations and vibrations, and single points in four functionals, in PySCF (18 atoms): 3,299 s on 8 vCPUs (AMD EPYC).", "ωB97X-D3(BJ) relaxations and vibrations, and single points in four functionals, in PySCF, 2 runs (5 atoms): 37 to 66 s each on 4 vCPUs (AMD EPYC).", "ωB97X-D3(BJ) relaxations and vibrations, and single points in four functionals, in PySCF (18 atoms): 2,202 s on 16 vCPUs (AMD EPYC).", "search for a reaction's path, with the learned potential OrbMol-v2, 2 runs (23 atoms): 554 to 928 s each on 16 vCPUs (AMD EPYC, Intel Xeon).", "ωB97X-D3(BJ) saddle search and vibrations, and single points in four functionals, in PySCF (23 atoms): 4,840 s on 16 vCPUs (AMD EPYC)."]}